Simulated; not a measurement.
{"material": "I4/mmm Mn₂Au(001) on R-3m AgInO₂(01-12)", "family": "metals on semiconductors and insulators", "design": {"substrate": "AgInO2", "film": "Mn2Au", "fit": 1}, "method": "One abrupt interface between two stoichiometric slabs in vacuum, at 0 K, with the film strained to the substrate. Indices are on the axes of each space group's standard setting. Each crystal was relaxed beforehand in r²SCAN+rVV10 in VASP. The learned potential PET-MAD ranked its faces and endings, and with D3 chose the arrangement, and but for magnetic metals and some other magnets set the film's thinning and inner displacements and each slab's far face, which DFT holds as they are. r²SCAN+rVV10 in our DFT code (PAW, 480 eV, dipole correction) relaxed up to 6 Å on each side of the interface, and the same atoms of each slab alone, for up to three pairs of endings. The values are those of the pair with the highest work of separation less the cost of its two cuts, which is the potential's less what the bare slabs gain in DFT. Band edges are those of the unstrained bulk crystals in HSE06, plus any spin–orbit shift from r²SCAN in VASP, lined up by the atoms' potentials in each slab's middle, and followed to the interface along any field there.", "check_against_measurements": {"summary": "The barriers were compared with published measurements on 249 pairs, whatever face was measured and with a pair's two barriers related by its measured gap, and were 0.45 eV off for electrons and 0.53 for holes (root mean square), with the largest misses on wide gaps. Their differences between two substrates under one metal beat predicting none, though for electrons only narrowly without the gaps of over 5 eV, but those between two metals on one substrate didn't: they were 0.44 eV off against 0.38, though 70% of those measured at 0.2 eV or more had the right sign. The works were compared with those of 62 pairs, mostly from liquid drops on ceramics or glass and then raised by 28% (the median by which the solid metals' calculated surface energies exceed their liquids' measured surface tensions), and were 0.76 J/m² too high on average, most of all on nitrides, SiC and diamond, and their differences were worse than predicting none (1.04 against 0.54 J/m²). The dipole is unchecked. Where two metals' barriers were calculated to differ by 0.65 eV or more, the measured difference was typically a third of that, so a ranking of metals is the calculation's, and may not hold in real contacts. The 25 electron barriers that were calculated at 0.6 eV or less, with 1.5 eV or more for holes, were 0.5 eV too low on average. About a fifth of the library was added after this comparison: most of its magnets, ordered alloys and semimetals, every crystal of over 24 atoms, and those with Pr, Nd or a noble gas. Eleven electron barriers with those metals, seven of them Cr's, were then 0.77 eV off, or 0.43 without Cr on BN, which was 2.2 eV too low. Three more were stopped unfinished.", "properties": {"electron barrier": {"bar": "missed, with an error in a change of substrate of 0.63 eV, against a bar of 0.40 and 1.31 for predicting no change", "least_change_taken_as_resolved": "0.65 eV"}, "hole barrier": {"bar": "missed, with an error in a change of substrate of 0.80 eV, against a bar of 0.40 and 1.71 for predicting no change", "least_change_taken_as_resolved": "0.8 eV"}}, "failed": {"a barrier's change between two metals on one substrate": "an error of 0.44 eV, against a bar of 0.40 and 0.38 for predicting no change", "work of separation": "an error in a change of 1.04 J/m², against a bar of 0.45 and 0.54 for predicting no change"}}, "known_limit": "Against measurements of liquid metals on crystals with a gap, this method's works of separation did worse than predicting no change. They are those of ideal, clean faces, and can be many times the measured ones, above all on diamond, SiC and nitrides. Our DFT code often warns that a k-mesh, which is shifted off Γ, lacks the crystal's symmetry. For 107 bulk crystals with that warning, the HSE06 gaps were within 0.1 eV of VASP's. Its effect on the slabs is untested.", "warnings": ["r²SCAN often makes a magnetic metal's moments too large, as it may Mn₂Au's.", "Nothing tests how far the two crystals would react in time, or whether this interface could be grown. Other faces, endings or oxygen contents can give very different values."], "caution": "Some of these results are doubtful; see the notes after them.", "substrate": {"formula": "AgInO2", "space_group": "R-3m", "lattice_lengths_A": [3.275, 3.275, 18.912], "face": "(01-12)", "cells_in_the_ending": 1, "outer_planes_before_relaxing": "O, AgIn at 0.6 Å, O at 1.2 Å, O at 2.7 Å", "on_the_relaxed_bare_face": "each element's outermost atom lies at a depth of 0.0 Å for O, 0.6 Å for In and 0.7 Å for Ag", "hse06_gap_eV": 1.62, "r2scan_rvv10_gap_without_spin_orbit_coupling_eV": 0.7, "spin_orbit_coupling_included": true, "bare_ionisation_energy_eV": 6.28, "bare_electron_affinity_eV": 4.67}, "film": {"formula": "Mn2Au", "space_group": "I4/mmm", "lattice_lengths_A": [3.306, 3.306, 8.453], "face": "(001)", "cells_in_the_ending": 1, "outer_planes_before_relaxing": "Mn, Mn at 1.4 Å, Au at 2.8 Å", "on_the_relaxed_bare_face": "each element's outermost atom lies at a depth of 0.0 Å for Mn and 2.8 Å for Au", "space_group_note": "The group is that without the spins. The cell was relaxed in a magnetic order of lower symmetry.", "note": "The lattice lengths are the unstrained crystal's, and the bare levels the strained film's.", "bare_work_function_eV": 3.93}, "fit": "2 cells of Mn₂Au(001) on 1 of AgInO₂(01-12), with [010] along [2-1-10], in 21.6 Å² and 54 atoms; the film is strained by −0.5% and −0.9% in the plane and +0.8% along its normal", "values": {"electron_barrier_eV": -0.06, "hole_barrier_eV": 1.67, "work_of_separation_J_per_m2": 2.47, "shortest_distance_across_A": 1.93, "interface_dipole_eV": -0.68}, "standard_errors": {"electron_barrier_eV": 0.2, "hole_barrier_eV": 0.2, "interface_dipole_eV": 0.2}, "definitions": {"electron_barrier_eV": "The substrate's conduction edge less the Fermi level.", "hole_barrier_eV": "The Fermi level less the substrate's valence edge.", "work_of_separation_J_per_m2": "The energy to part the interface into two relaxed slabs, with the film still strained.", "shortest_distance_across_A": "The shortest distance between an atom of the substrate and one of the film.", "interface_dipole_eV": "How far joining raises the film's levels against the substrate's, from where a common vacuum level puts them.", "standard_errors": "Rough allowances for tied endings, a field in a slab, charge in r²SCAN's bands or a semimetal's gap on the k-mesh. They aren't statistical, and leave out the method's own error."}, "search": ["the learned potential PET-MAD, with D3's dispersion, relaxed 32 placings of 2 pairs of endings, and has a work of separation of 4.42 J/m² for this one", "AgInO₂ ends, before relaxing and in one cell of its face, in O, AgIn at 0.6 Å, O at 1.2 Å, O at 2.7 Å", "Mn₂Au ends, before relaxing and in one cell of its face, in Mn, Mn at 1.4 Å, Au at 2.8 Å", "the potential has no spin, and was given V in place of Mn", "in the search, magnetic Mn₂Au kept its bulk's structure throughout"], "other_endings": [], "bonding": "shortest distance across 1.93 Å (Mn–O, the film's atom first); contacts within 1.17 times their covalent radii and 0.7 Å of both atoms' shortest: Mn–O 9.3 per nm² at 1.93–2.09 Å, Mn–Ag 13.9 per nm² at 2.71–2.82 Å, Mn–In 4.6 per nm² at 3.07 Å", "magnetism": ["bulk Mn₂Au is antiferromagnetic, with 4.0 µB on Mn, which came lowest from 8 collinear starts in VASP's r²SCAN before it was relaxed, by 216 meV for each magnetic atom; longer and non-collinear orders weren't tried, and the real crystal's may differ", "in our DFT code's spheres, which differ from VASP's, its magnetic atoms nearest the interface have 3.2 to 3.6 µB on Mn, against 4.2 µB on Mn at the bare face; inside the slab they have 3.9 µB on Mn", "Mn₂Au's cells are counted as magnetic ones, and its slab's moments needn't cancel", "with spins started as in the bulk, the joined cell has −0.1 µB, and its parts 0.2"], "moments_of_the_structures_atoms_bohr_magnetons": [-0.0, -0.0, -0.0, -0.0, -0.0, -0.0, -0.0, -0.0, -0.0, -0.0, -0.0, -0.0, -0.0, -0.0, -0.0, -0.0, -0.0, -0.0, -0.0, -0.0, -0.0, -0.0, -0.0, -0.0, 0.0, -0.0, 0.0, 0.0, 0.01, 0.0, 0.0, 0.01, 0.1, 0.05, 0.01, 0.09, -0.08, -4.03, 3.97, -0.0, -3.94, 3.92, -0.0, -3.87, 3.59, -0.08, -4.03, 3.97, -0.0, -3.94, 3.93, 0.0, -3.92, 3.25], "structure": {"cell_A": [[3.275, 0.0, 0.0], [0.0, 6.582, 0.0], [0.0, 0.0, 50.4]], "symbols": "O Ag In O O Ag In O O Ag In O O Ag In O O Ag In O O Ag In O O Ag In O O Ag In O O Ag In O Au Mn Mn Au Mn Mn Au Mn Mn Au Mn Mn Au Mn Mn Au Mn Mn", "substrate_atoms": 36, "positions_from_the_learned_potential_A": [[3.27, 2.05, 7.62], [0.0, 0.08, 8.31], [1.64, 3.17, 8.25], [3.28, 4.59, 8.72], [1.64, 2.88, 10.39], [1.64, 0.89, 10.97], [0.0, 4.2, 10.89], [1.64, 5.47, 11.5], [0.0, 3.68, 13.02], [0.0, 1.69, 13.61], [1.64, 4.98, 13.61], [0.0, 6.29, 14.21], [1.64, 4.49, 15.73], [1.64, 2.51, 16.33], [0.0, 5.8, 16.33], [1.64, 0.52, 16.93], [0.0, 5.31, 18.45], [0.0, 3.32, 19.05], [1.64, 0.03, 19.05], [0.0, 1.33, 19.64], [1.64, 6.12, 21.17], [1.64, 4.14, 21.76], [0.0, 0.85, 21.76], [1.64, 2.15, 22.36], [0.0, 0.36, 23.89], [0.0, 4.95, 24.48], [1.64, 1.66, 24.48], [0.0, 2.96, 25.08], [1.64, 1.21, 26.67], [1.64, 5.73, 26.99], [3.27, 2.5, 27.18], [1.64, 3.76, 27.72], [3.27, 2.29, 29.52], [1.64, 0.55, 29.96], [1.64, 3.86, 29.83], [0.0, 5.36, 29.62], [3.27, 2.19, 42.78], [1.64, 3.84, 41.35], [3.27, 2.19, 39.96], [1.64, 3.84, 38.53], [3.27, 2.19, 37.09], [1.64, 0.55, 35.7], [3.27, 2.19, 34.27], [1.64, 3.84, 32.83], [3.27, 2.19, 31.44], [3.27, 5.48, 42.78], [1.64, 0.55, 41.35], [3.27, 5.48, 39.96], [1.64, 0.55, 38.53], [3.27, 5.48, 37.09], [1.64, 3.84, 35.7], [3.27, 5.48, 34.27], [1.64, 0.55, 32.83], [3.27, 5.48, 31.44]], "relaxed_positions_A": [[3.27, 2.05, 7.62], [0.0, 0.08, 8.31], [1.64, 3.17, 8.25], [3.28, 4.59, 8.72], [1.64, 2.88, 10.39], [1.64, 0.89, 10.97], [0.0, 4.2, 10.89], [1.64, 5.47, 11.5], [0.0, 3.68, 13.02], [0.0, 1.69, 13.61], [1.64, 4.98, 13.61], [0.0, 6.29, 14.21], [1.64, 4.49, 15.73], [1.64, 2.51, 16.33], [0.0, 5.8, 16.33], [1.64, 0.52, 16.93], [0.0, 5.31, 18.45], [0.0, 3.32, 19.05], [1.64, 0.03, 19.05], [0.0, 1.33, 19.64], [1.64, 6.12, 21.17], [1.64, 4.14, 21.76], [0.0, 0.85, 21.76], [1.64, 2.15, 22.36], [0.0, 0.36, 23.89], [0.0, 4.95, 24.48], [1.64, 1.66, 24.48], [0.0, 2.96, 25.08], [1.64, 1.2, 26.62], [1.64, 5.75, 26.98], [3.28, 2.48, 27.19], [1.64, 3.78, 27.64], [3.28, 2.29, 29.43], [1.64, 0.54, 30.09], [1.64, 3.85, 29.76], [-0.0, 5.32, 29.65], [3.27, 2.2, 42.79], [1.64, 3.84, 41.35], [3.27, 2.2, 39.97], [1.64, 3.84, 38.53], [3.27, 2.2, 37.09], [1.64, 0.55, 35.72], [3.27, 2.21, 34.3], [1.64, 3.84, 32.82], [3.28, 2.15, 31.51], [3.27, 5.49, 42.79], [1.64, 0.55, 41.35], [3.27, 5.49, 39.97], [1.64, 0.55, 38.53], [3.27, 5.49, 37.09], [1.64, 3.84, 35.73], [3.27, 5.47, 34.31], [1.64, 0.55, 32.91], [3.28, 5.52, 31.56]], "largest_force_eV_per_A": 0.046}, "notes_on_the_results": {"warnings": ["The Fermi level has reached r²SCAN's own conduction band, whose carriers hold it back, so the barriers are less sure. The edges are read just behind the relaxed atoms.", "A negative barrier's size isn't reliable, since the edges were corrected after the charge had settled, and the k-mesh misses the band's extremum. It means that there is little or no barrier, and that the other is about the gap.", "The joined cell has rearranged, moving an atom of Ag in AgInO₂ by 1.7 Å, and another search could end elsewhere."]}, "run_times": ["structure search with the learned potential PET-MAD and D3 (54 atoms): 118 s on 16 vCPUs (AMD EPYC).", "r²SCAN+rVV10 potentials and edges of a bulk crystal in our DFT code (4 atoms): 7 s on 16 vCPUs (Intel Xeon).", "HSE06 band edges of a bulk crystal in our DFT code (4 atoms): 6 s on 16 vCPUs (AMD EPYC).", "r²SCAN+rVV10 relaxation of a slab in our DFT code, 3 runs (18 to 54 atoms): 26 to 1,080 s each on 16 vCPUs (Intel Xeon).", "r²SCAN+rVV10 single point of a slab in our DFT code, 3 runs (18 to 54 atoms): 41 to 367 s each on 16 vCPUs (Intel Xeon)."]}